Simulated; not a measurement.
{"material": "amorphous Sb₉Ge₈Ga₅Se₇₈", "family": "chalcogenide glasses", "design": {"Ge": 8, "As": 0, "Sb": 9, "Si": 0, "Ga": 5, "chalcogens": {"Se": 100}}, "nominal_atomic_percent": {"Sb": 9, "Ge": 8, "Ga": 5, "Se": 78.0}, "method": "One small cell of this glass, which a learned potential quenched from the melt. r²SCAN-D3 in the DFT code relaxed the atoms without spin, in a cell whose volume the potential had set, and HSE06 was run on the result. A gap lies between a cell's highest filled and lowest empty levels at Γ. The gap without tail states leaves about four orbitals per hundred atoms out of each band. The formation energy is from the elements' crystals, with no correction. The quench is many orders of magnitude faster than any real melt's, and the glass has no hydrogen or pores, so a deposited film may be denser or lighter. This composition may crystallise or unmix when it is really melted. In tests r²SCAN-D3 lowered the potential's resting cells by 20 to 75 meV/atom, so the potential's structures are approximate.", "check_against_measurements": "None of these values has been checked against measurements.", "atoms_in_the_cell": {"Ga": 4, "Ge": 6, "Sb": 8, "Se": 63}, "shows_crystalline_order": false, "formation_energy_ev_per_atom": -0.124, "relaxation": {"converged": true, "steps": 68, "energy_change_ev": -4.496, "largest_force_left_ev_per_angstrom": 0.047}, "structure_from_the_learned_potential": {"cubic_cell_side_angstrom": 13.545, "positions_angstrom": {"Ga": [[2.393, 13.093, 2.501], [3.989, 2.662, 2.188], [4.155, 8.35, 10.904], [11.93, 13.515, 4.616]], "Ge": [[5.689, 11.464, 10.774], [1.63, 12.851, 5.933], [8.885, 10.683, 9.731], [7.391, 0.58, 8.809], [7.328, 3.62, 2.452], [6.437, 4.067, 12.478]], "Sb": [[8.18, 3.79, 6.866], [8.409, 7.361, 7.644], [1.094, 4.278, 10.994], [12.213, 1.767, 12.467], [5.038, 12.268, 6.888], [8.197, 10.563, 5.764], [10.866, 2.823, 3.203], [2.963, 8.182, 5.022]], "Se": [[13.331, 5.884, 0.301], [5.733, 10.758, 4.858], [8.204, 2.452, 12.452], [1.443, 11.499, 4.021], [11.989, 10.461, 0.856], [7.17, 0.231, 6.484], [6.395, 5.612, 6.936], [11.552, 2.696, 10.086], [9.556, 7.927, 1.709], [8.753, 8.091, 5.174], [3.139, 4.739, 1.269], [7.176, 11.719, 12.646], [10.375, 9.337, 8.57], [12.294, 6.073, 4.267], [8.451, 1.861, 1.222], [5.272, 0.099, 9.868], [8.908, 10.235, 12.078], [4.236, 8.044, 8.496], [3.624, 0.577, 5.755], [2.0, 1.796, 3.188], [2.009, 7.845, 2.627], [0.643, 8.207, 10.965], [0.36, 9.026, 5.766], [4.761, 1.028, 0.573], [9.9, 6.937, 13.153], [2.668, 5.726, 5.859], [12.352, 0.69, 2.369], [1.992, 11.399, 7.802], [5.667, 2.822, 3.909], [5.688, 8.516, 2.205], [6.391, 5.239, 0.976], [12.557, 3.856, 4.967], [11.145, 5.008, 0.17], [1.374, 12.667, 0.334], [0.858, 4.305, 1.7], [8.908, 4.809, 3.735], [3.516, 9.322, 1.614], [5.348, 7.089, 3.946], [2.597, 6.376, 8.1], [10.094, 5.38, 7.651], [0.814, 10.432, 0.675], [13.099, 6.501, 9.897], [9.4, 11.382, 3.621], [3.557, 4.165, 10.028], [6.205, 7.646, 12.01], [7.738, 2.865, 9.319], [4.771, 12.79, 2.155], [12.665, 7.173, 6.357], [9.385, 13.014, 9.472], [6.657, 10.142, 9.01], [6.831, 5.75, 10.797], [11.761, 8.57, 2.245], [4.404, 2.954, 11.887], [1.23, 1.928, 12.314], [13.434, 0.809, 6.3], [0.047, 2.935, 8.99], [11.882, 12.78, 11.769], [2.407, 7.172, 12.137], [0.369, 12.228, 10.795], [3.625, 10.663, 11.429], [9.898, 1.264, 4.997], [13.331, 11.326, 8.697], [11.462, 11.173, 4.765]]}}, "structure_relaxed_by_dft": {"cubic_cell_side_angstrom": 13.545, "positions_angstrom": {"Ga": [[2.744, 12.627, 2.347], [4.199, 2.176, 2.389], [4.188, 8.472, 11.024], [11.525, 13.448, 4.418]], "Ge": [[5.876, 11.617, 11.246], [1.529, 12.779, 6.076], [9.118, 11.066, 10.132], [7.367, 0.838, 9.42], [7.224, 3.699, 2.818], [6.519, 4.214, 12.628]], "Sb": [[8.146, 4.023, 6.436], [7.715, 7.341, 7.726], [0.985, 4.148, 10.725], [12.113, 1.473, 11.791], [4.733, 12.596, 7.635], [7.82, 10.958, 5.922], [10.681, 2.663, 2.836], [2.393, 9.375, 5.411]], "Se": [[0.087, 5.556, 0.6], [5.224, 11.044, 5.581], [8.296, 2.68, 12.335], [1.391, 11.419, 4.047], [12.191, 10.458, 1.562], [6.821, 0.642, 7.144], [6.052, 5.459, 7.084], [11.948, 2.576, 9.382], [9.764, 7.523, 1.145], [7.995, 8.392, 5.351], [3.536, 4.409, 1.231], [7.393, 11.559, 13.125], [10.596, 9.764, 8.811], [12.344, 5.325, 4.139], [8.368, 1.99, 1.656], [5.453, 0.373, 10.742], [9.14, 10.216, 12.331], [4.179, 8.252, 8.574], [3.287, 0.756, 6.31], [2.109, 1.327, 3.068], [2.115, 7.903, 2.452], [0.842, 8.565, 10.723], [13.366, 8.794, 5.22], [5.114, 0.654, 0.78], [10.606, 6.632, 12.691], [3.208, 6.117, 3.651], [11.943, 0.514, 2.124], [2.037, 10.943, 7.523], [5.536, 2.91, 4.213], [5.367, 9.017, 2.81], [6.207, 5.263, 1.222], [0.358, 3.632, 3.958], [11.56, 4.613, 13.335], [1.463, 12.245, 0.366], [1.028, 3.558, 1.523], [8.662, 5.09, 4.056], [4.028, 8.292, 1.067], [5.321, 7.109, 4.303], [2.779, 6.412, 8.287], [9.752, 5.739, 7.507], [0.747, 10.035, 0.409], [0.549, 7.142, 8.864], [8.582, 11.598, 3.546], [3.635, 4.398, 10.525], [6.248, 7.886, 12.14], [8.09, 3.062, 9.898], [5.114, 12.592, 2.562], [13.175, 6.591, 5.95], [9.425, 13.408, 10.071], [6.907, 10.627, 9.344], [6.785, 5.914, 10.993], [11.648, 8.337, 2.317], [4.278, 3.083, 12.385], [1.086, 1.927, 12.119], [13.086, 0.427, 6.218], [0.602, 2.778, 8.574], [12.301, 12.421, 11.531], [2.334, 7.296, 12.025], [13.453, 11.885, 9.575], [3.73, 10.792, 11.479], [10.034, 1.674, 5.111], [11.796, 11.612, 7.906], [10.699, 11.196, 4.548]]}}, "run_times": ["a learned potential's quench at 0.5 K/ps in LAMMPS, 4 melts to a run, 4 runs (400 atoms): 7,721 to 8,013 s each on 4 vCPUs (AMD EPYC).", "a learned potential's quench of 6 small cells in LAMMPS (81 atoms): 299 s on 4 vCPUs (AMD EPYC).", "r²SCAN-D3 relaxation, 6 runs (79 to 81 atoms): 181 to 909 s each on 16 vCPUs (AMD EPYC, Intel Xeon).", "r²SCAN-D3 single point, 6 runs (79 to 81 atoms): 10 to 20 s each on 16 vCPUs (AMD EPYC).", "HSE06 single point, 6 runs (79 to 81 atoms): 27 to 85 s each on 16 vCPUs (AMD EPYC, Intel Xeon)."]}